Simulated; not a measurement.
{"material": "P4₂/nmc HfO₂(001) on Pmc2₁ InGaN₂(100) [wurtzite (11-20)]", "family": "junctions of semiconductors and insulators", "design": {"substrate": "InGaN2", "film": "HfO2 P4_2/nmc", "fit": 1}, "method": "One abrupt interface between two stoichiometric slabs in vacuum, at 0 K, with the film strained to the substrate. Indices are on the axes of each space group's standard setting. Each crystal was relaxed beforehand in r²SCAN+rVV10 in VASP. The learned potential PET-MAD ranked its faces and endings, and with D3 chose the arrangement, and but for magnetic metals and some other magnets set the film's thinning and inner displacements and each slab's far face, which DFT holds as they are. r²SCAN+rVV10 in our DFT code (PAW, 480 eV, dipole correction) relaxed up to 6 Å on each side of the interface, and the same atoms of each slab alone, for up to three pairs of endings. The values are those of the pair with the highest work of separation less the cost of its two cuts, which is the potential's less what the bare slabs gain in DFT. Band edges are those of the unstrained bulk crystals in HSE06, plus any spin–orbit shift from r²SCAN in VASP, lined up by the atoms' potentials in each slab's middle, and followed to the interface along any field there.", "check_against_measurements": {"summary": "The valence offsets were compared with published measurements on 103 pairs, whatever face was measured, and the conduction offsets on 40, many of them derived from measured gaps. They were 0.91 and 0.93 eV off (root mean square). Half of the valence offsets were within 0.38 eV, but 19 missed by over 1 eV, and the worst by 3.9 eV. Sorted afterwards, those with a face that is said to be made neutral by a partly filled plane, or with a warning of a field, did no better than predicting no change, and those with a gap of over 6 eV were about 1.2 eV off. The work and the dipole are unchecked. About a fifth of the library was added after this comparison: most of its magnets, ordered alloys and semimetals, every crystal of over 24 atoms, and those with Pr, Nd or a noble gas.", "properties": {"valence offset": {"bar": "missed, with a mean error in a change of 0.92 eV, against a bar of 0.35 and 1.76 for predicting no change", "least_change_taken_as_resolved": "0.95 eV"}, "conduction offset": {"bar": "missed, with a mean error in a change of 0.70 eV, against a bar of 0.35 and 1.42 for predicting no change", "least_change_taken_as_resolved": "0.95 eV"}}}, "warnings": ["Under this face, InGaN₂'s ordered cell has planes with unlike shares of In and Ga, where a random alloy's are alike. So its bare levels and the values belong to this ordering and ending, and needn't be the alloy's.", "InGaN₂ is a small ordered cell, which stands for a crystal whose mixed atoms are usually disordered. Its gap and band edges may differ from a random one's by a few tenths of an eV.", "Nothing tests how far the two crystals would react in time, or whether this interface could be grown. Other faces, endings or oxygen contents can give very different values."], "caution": "Some of these results are doubtful; see the notes after them.", "substrate": {"formula": "InGaN2", "space_group": "Pmc2_1", "lattice_lengths_A": [3.341, 5.848, 5.45], "face": "(100)", "cells_in_the_ending": 1, "outer_planes_before_relaxing": "Ga₂N₂, In₂N₂ at 1.7 Å", "on_the_relaxed_bare_face": "each element's outermost atom lies at a depth of 0.0 Å for N, 0.3 Å for Ga and 1.6 Å for In", "hse06_gap_eV": 1.59, "r2scan_rvv10_gap_without_spin_orbit_coupling_eV": 0.82, "spin_orbit_coupling_included": true, "bare_ionisation_energy_eV": 6.71, "bare_electron_affinity_eV": 5.11}, "film": {"formula": "HfO2", "space_group": "P4_2/nmc", "lattice_lengths_A": [3.564, 3.564, 5.152], "face": "(001)", "cells_in_the_ending": 1, "outer_planes_before_relaxing": "O, Hf at 1.0 Å, O at 2.1 Å, O at 2.6 Å", "on_the_relaxed_bare_face": "each element's outermost atom lies at a depth of 0.0 Å for O and 0.8 Å for Hf", "note": "The lattice lengths are the unstrained crystal's, and the bare levels the strained film's.", "hse06_gap_eV": 6.3, "r2scan_rvv10_gap_without_spin_orbit_coupling_eV": 5.16, "spin_orbit_coupling_included": true, "bare_ionisation_energy_eV": 9.22, "bare_electron_affinity_eV": 2.91}, "fit": "5 cells of HfO₂(001) on 2 of InGaN₂(100), with [2-10] along [01-1], in 63.7 Å² and 217 atoms; the film is strained by +3.8% and −3.3% in the plane and +0.3% along its normal", "values": {"valence_offset_eV": -2.03, "conduction_offset_eV": 2.68, "work_of_separation_J_per_m2": 1.81, "shortest_distance_across_A": 1.87, "interface_dipole_eV": 0.48, "alignment": "straddling (type I), with the lower conduction edge in InGaN₂ and the higher valence edge in InGaN₂"}, "standard_errors": {}, "definitions": {"valence_offset_eV": "The film's valence edge less the substrate's.", "conduction_offset_eV": "The film's conduction edge less the substrate's.", "work_of_separation_J_per_m2": "The energy to part the interface into two relaxed slabs, with the film still strained.", "shortest_distance_across_A": "The shortest distance between an atom of the substrate and one of the film.", "interface_dipole_eV": "How far joining raises the film's levels against the substrate's, from where a common vacuum level puts them."}, "search": ["the learned potential PET-MAD, with D3's dispersion, relaxed 32 placings of 2 pairs of endings, and has a work of separation of 1.68 J/m² for this one", "InGaN₂ ends, before relaxing and in one cell of its face, in Ga₂N₂, In₂N₂ at 1.7 Å", "HfO₂ ends, before relaxing and in one cell of its face, in O, Hf at 1.0 Å, O at 2.1 Å, O at 2.6 Å", "InGaN₂'s indices are on its ordered cell's axes, and its (100) is the (11-20) face of its parent wurtzite"], "other_endings": ["in the same DFT with InGaN₂ ending in In₂N₂, Ga₂N₂ at 1.7 Å, which ranks 0.41 J/m² behind: valence offset −2.75 eV, conduction offset +1.96 eV, dipole +0.94 eV and work of separation 1.40 J/m², with a bare ionisation energy of 5.53 eV for InGaN₂ and Hf–N nearest across (its joined cell's furthest atom, of O, moved 2.10 Å; less sure, for a rearranged joined cell, a rearranged bare slab and a slab that may have changed form)"], "bonding": "shortest distance across 1.87 Å (O–Ga, the film's atom first); contacts within 1.17 times their covalent radii and 0.7 Å of both atoms' shortest: O–Ga 6.3 per nm² at 1.87–1.94 Å, Hf–N 6.3 per nm² at 2.19–2.87 Å", "structure": {"cell_A": [[5.45, 5.848, 0.0], [-5.45, 5.848, 0.0], [0.0, 0.0, 53.76]], "symbols": "In In N N Ga Ga N N In In N N Ga Ga N N In In N N Ga Ga N N In In N N Ga Ga N N In In N N Ga Ga N N In In N N Ga Ga N N In In N N Ga Ga N N In In N N Ga Ga N N In In N N Ga Ga N N In In N N Ga Ga N N In In N N Ga Ga N N In In N N Ga Ga N N In In N N Ga Ga N N In In N N Ga Ga N N O Hf O O Hf O O Hf O O Hf O O Hf O O Hf O O Hf O O Hf O O Hf O O Hf O O Hf O O Hf O O Hf O O Hf O O Hf O O Hf O O Hf O O Hf O O Hf O O Hf O O Hf O O Hf O O Hf O O Hf O O Hf O O Hf O O Hf O O Hf O O Hf O O Hf O O Hf O O Hf O O Hf O O Hf O O Hf O", "substrate_atoms": 112, "positions_from_the_learned_potential_A": [[0.11, 4.96, 6.71], [-2.61, 6.74, 6.71], [2.16, 4.76, 6.61], [-0.56, 6.93, 6.61], [2.73, 3.87, 8.22], [0.0, 1.98, 8.22], [-0.78, 9.6, 8.21], [1.95, 2.1, 8.22], [0.0, 4.83, 9.92], [-2.72, 6.86, 9.92], [2.18, 4.77, 9.92], [-0.55, 6.93, 9.92], [2.73, 3.86, 11.58], [0.01, 1.99, 11.58], [-0.77, 9.61, 11.58], [-3.5, 7.93, 11.58], [0.0, 4.84, 13.25], [-2.72, 6.86, 13.25], [2.17, 4.77, 13.25], [-0.55, 6.93, 13.25], [2.73, 3.86, 14.92], [0.01, 1.99, 14.92], [-0.77, 9.61, 14.92], [-3.5, 7.93, 14.92], [0.0, 4.84, 16.59], [-2.72, 6.86, 16.59], [2.17, 4.77, 16.59], [-0.55, 6.93, 16.59], [2.73, 3.86, 18.26], [0.01, 1.99, 18.26], [-0.77, 9.61, 18.26], [-3.5, 7.93, 18.26], [0.0, 4.84, 19.94], [-2.72, 6.86, 19.94], [2.17, 4.77, 19.94], [-0.55, 6.93, 19.94], [2.73, 3.86, 21.61], [0.01, 1.99, 21.61], [-0.77, 9.61, 21.61], [-3.5, 7.93, 21.61], [0.0, 4.84, 23.28], [-2.72, 6.86, 23.28], [2.17, 4.77, 23.28], [-0.55, 6.93, 23.28], [2.73, 3.89, 24.94], [-0.01, 2.0, 24.88], [-0.77, 9.6, 24.98], [1.94, 2.11, 24.94], [0.03, 4.83, 26.75], [-2.64, 6.84, 26.56], [2.17, 4.82, 26.61], [-0.5, 6.95, 26.61], [2.61, 3.69, 28.12], [0.16, 1.81, 27.79], [-0.97, 9.74, 28.55], [-3.43, 7.76, 28.26], [0.11, 10.81, 6.71], [2.84, 6.74, 6.71], [-3.28, 4.76, 6.61], [-0.56, 1.09, 6.61], [-2.72, 3.87, 8.22], [0.0, 7.83, 8.22], [-0.78, 3.75, 8.21], [1.95, 7.94, 8.22], [0.0, 10.68, 9.92], [2.73, 6.86, 9.92], [-3.27, 4.77, 9.92], [-0.55, 1.08, 9.92], [-2.72, 3.86, 11.58], [0.01, 7.84, 11.58], [-0.77, 3.76, 11.58], [1.95, 7.93, 11.58], [0.0, 10.69, 13.25], [2.73, 6.86, 13.25], [-3.28, 4.77, 13.25], [-0.55, 1.08, 13.25], [-2.72, 3.86, 14.92], [0.01, 7.84, 14.92], [-0.77, 3.76, 14.92], [1.95, 7.93, 14.92], [0.0, 10.69, 16.59], [2.73, 6.86, 16.59], [-3.28, 4.77, 16.59], [-0.55, 1.08, 16.59], [-2.72, 3.86, 18.26], [0.01, 7.84, 18.26], [-0.77, 3.76, 18.26], [1.95, 7.93, 18.26], [0.0, 10.69, 19.94], [2.73, 6.86, 19.94], [-3.28, 4.77, 19.94], [-0.55, 1.08, 19.94], [-2.72, 3.86, 21.61], [0.01, 7.84, 21.61], [-0.77, 3.76, 21.61], [1.95, 7.93, 21.61], [0.0, 10.69, 23.28], [2.73, 6.86, 23.28], [-3.28, 4.77, 23.28], [-0.55, 1.08, 23.28], [-2.7, 3.84, 24.89], [0.04, 7.83, 24.93], [-0.75, 3.79, 24.98], [1.98, 7.91, 24.99], [-0.03, 10.61, 26.72], [2.64, 6.93, 26.84], [-3.29, 4.82, 26.46], [-0.66, 0.93, 26.38], [-2.53, 3.96, 27.97], [-0.1, 8.0, 28.23], [-0.72, 3.45, 28.25], [1.77, 8.34, 28.35], [2.68, 4.71, 47.15], [-1.14, 9.97, 46.17], [4.88, 5.87, 45.29], [2.71, 4.72, 44.53], [3.22, 6.45, 43.61], [4.99, 6.26, 42.64], [2.81, 5.11, 41.91], [-1.15, 9.95, 40.93], [4.85, 5.86, 39.93], [2.67, 4.69, 39.38], [3.21, 6.44, 38.38], [4.85, 5.86, 37.32], [2.67, 4.69, 36.82], [-1.15, 9.95, 35.76], [4.83, 5.87, 34.75], [2.66, 4.66, 34.27], [3.25, 6.38, 33.31], [4.95, 6.28, 32.17], [2.92, 4.85, 31.81], [4.45, 5.15, 30.39], [-0.15, 0.84, 29.46], [0.5, 9.39, 47.15], [2.13, 8.8, 46.17], [-2.75, 4.7, 45.29], [0.53, 9.4, 44.53], [-4.41, 5.28, 43.61], [-2.64, 5.09, 42.64], [0.63, 9.79, 41.91], [2.12, 8.78, 40.93], [-2.78, 4.69, 39.93], [0.49, 9.36, 39.38], [-4.42, 5.27, 38.38], [-2.78, 4.69, 37.32], [0.49, 9.37, 36.82], [2.12, 8.78, 35.76], [-2.83, 4.69, 34.77], [0.46, 9.39, 34.12], [-4.46, 5.28, 33.17], [-2.72, 5.11, 32.25], [0.54, 9.88, 31.24], [2.13, 8.76, 30.47], [-2.79, 4.84, 29.63], [-3.86, 7.05, 47.15], [-2.23, 6.46, 46.17], [-1.66, 8.21, 45.29], [-3.83, 7.06, 44.53], [2.13, 2.94, 43.61], [-1.55, 8.6, 42.64], [-3.73, 7.45, 41.91], [-2.24, 6.44, 40.93], [-1.69, 8.19, 39.93], [-3.87, 7.02, 39.38], [2.12, 2.93, 38.38], [-1.69, 8.2, 37.32], [-3.87, 7.03, 36.82], [-2.24, 6.44, 35.76], [-1.67, 8.19, 34.75], [-3.87, 7.07, 34.11], [2.27, 2.92, 33.1], [-1.53, 8.18, 32.11], [-3.7, 7.5, 31.32], [-2.1, 6.43, 30.7], [-0.32, 6.78, 29.64], [-0.59, 5.88, 47.15], [1.04, 5.3, 46.17], [1.61, 7.04, 45.29], [-0.56, 5.89, 44.53], [-0.05, 7.62, 43.61], [1.72, 7.43, 42.64], [-0.46, 6.28, 41.91], [1.03, 5.27, 40.93], [1.58, 7.03, 39.93], [-0.6, 5.85, 39.38], [-0.06, 7.61, 38.38], [1.58, 7.03, 37.32], [-0.6, 5.86, 36.82], [1.03, 5.27, 35.76], [1.61, 7.01, 34.75], [-0.62, 5.87, 34.33], [-0.09, 7.54, 33.31], [1.67, 7.39, 32.16], [-0.48, 5.9, 31.9], [1.24, 5.66, 30.81], [2.77, 6.61, 29.98], [-1.68, 2.37, 47.15], [-0.05, 1.79, 46.17], [0.52, 3.54, 45.29], [-1.65, 2.38, 44.53], [-1.14, 4.11, 43.61], [0.63, 3.92, 42.64], [-1.55, 2.77, 41.91], [-0.06, 1.76, 40.93], [0.49, 3.52, 39.93], [-1.69, 2.35, 39.38], [-1.15, 4.1, 38.38], [0.49, 3.52, 37.32], [-1.69, 2.35, 36.82], [-0.06, 1.76, 35.76], [0.42, 3.54, 34.77], [-1.72, 2.38, 34.1], [-1.11, 4.16, 33.2], [0.66, 3.77, 32.16], [-1.5, 3.0, 31.3], [0.27, 2.62, 30.36], [1.47, 4.14, 29.6]], "relaxed_positions_A": [[0.11, 4.96, 6.71], [-2.61, 6.74, 6.71], [2.16, 4.76, 6.61], [-0.56, 6.93, 6.61], [2.73, 3.87, 8.22], [0.0, 1.98, 8.22], [-0.78, 9.6, 8.21], [1.95, 2.1, 8.22], [0.0, 4.83, 9.92], [-2.72, 6.86, 9.92], [2.18, 4.77, 9.92], [-0.55, 6.93, 9.92], [2.73, 3.86, 11.58], [0.01, 1.99, 11.58], [-0.77, 9.61, 11.58], [-3.5, 7.93, 11.58], [0.0, 4.84, 13.25], [-2.72, 6.86, 13.25], [2.17, 4.77, 13.25], [-0.55, 6.93, 13.25], [2.73, 3.86, 14.92], [0.01, 1.99, 14.92], [-0.77, 9.61, 14.92], [-3.5, 7.93, 14.92], [0.0, 4.84, 16.59], [-2.72, 6.86, 16.59], [2.17, 4.77, 16.59], [-0.55, 6.93, 16.59], [2.73, 3.86, 18.26], [0.01, 1.99, 18.26], [-0.77, 9.61, 18.26], [-3.5, 7.93, 18.26], [0.0, 4.84, 19.94], [-2.72, 6.86, 19.94], [2.17, 4.77, 19.94], [-0.55, 6.93, 19.94], [2.73, 3.86, 21.61], [0.01, 1.99, 21.61], [-0.77, 9.61, 21.61], [-3.5, 7.93, 21.61], [0.0, 4.84, 23.28], [-2.72, 6.86, 23.28], [2.17, 4.77, 23.28], [-0.55, 6.93, 23.28], [2.74, 3.89, 24.94], [-0.01, 1.99, 24.88], [-0.76, 9.59, 24.98], [1.94, 2.12, 24.94], [0.04, 4.82, 26.76], [-2.63, 6.84, 26.55], [2.17, 4.81, 26.61], [-0.49, 6.94, 26.6], [2.62, 3.68, 28.12], [0.19, 1.8, 27.8], [-0.96, 9.75, 28.56], [-3.39, 7.73, 28.29], [0.11, 10.81, 6.71], [2.84, 6.74, 6.71], [-3.28, 4.76, 6.61], [-0.56, 1.09, 6.61], [-2.72, 3.87, 8.22], [0.0, 7.83, 8.22], [-0.78, 3.75, 8.21], [1.95, 7.94, 8.22], [0.0, 10.68, 9.92], [2.73, 6.86, 9.92], [-3.27, 4.77, 9.92], [-0.55, 1.08, 9.92], [-2.72, 3.86, 11.58], [0.01, 7.84, 11.58], [-0.77, 3.76, 11.58], [1.95, 7.93, 11.58], [0.0, 10.69, 13.25], [2.73, 6.86, 13.25], [-3.28, 4.77, 13.25], [-0.55, 1.08, 13.25], [-2.72, 3.86, 14.92], [0.01, 7.84, 14.92], [-0.77, 3.76, 14.92], [1.95, 7.93, 14.92], [0.0, 10.69, 16.59], [2.73, 6.86, 16.59], [-3.28, 4.77, 16.59], [-0.55, 1.08, 16.59], [-2.72, 3.86, 18.26], [0.01, 7.84, 18.26], [-0.77, 3.76, 18.26], [1.95, 7.93, 18.26], [0.0, 10.69, 19.94], [2.73, 6.86, 19.94], [-3.28, 4.77, 19.94], [-0.55, 1.08, 19.94], [-2.72, 3.86, 21.61], [0.01, 7.84, 21.61], [-0.77, 3.76, 21.61], [1.95, 7.93, 21.61], [0.0, 10.69, 23.28], [2.73, 6.86, 23.28], [-3.28, 4.77, 23.28], [-0.55, 1.08, 23.28], [-2.7, 3.83, 24.89], [0.05, 7.83, 24.92], [-0.75, 3.79, 24.99], [1.99, 7.9, 25.0], [-0.02, 10.61, 26.73], [2.65, 6.93, 26.85], [-3.29, 4.83, 26.46], [-0.65, 0.93, 26.39], [-2.52, 3.95, 27.96], [-0.09, 8.0, 28.21], [-0.7, 3.44, 28.27], [1.77, 8.34, 28.33], [2.66, 4.74, 47.12], [-1.16, 10.0, 46.13], [4.85, 5.9, 45.26], [2.68, 4.75, 44.5], [3.19, 6.48, 43.58], [4.96, 6.29, 42.6], [2.78, 5.14, 41.88], [-1.17, 9.98, 40.89], [4.82, 5.88, 39.9], [2.64, 4.71, 39.35], [3.19, 6.47, 38.35], [4.82, 5.88, 37.29], [2.64, 4.72, 36.79], [-1.17, 9.98, 35.73], [4.8, 5.89, 34.72], [2.64, 4.69, 34.25], [3.22, 6.41, 33.28], [4.93, 6.33, 32.15], [2.89, 4.87, 31.8], [4.43, 5.17, 30.38], [-0.15, 0.85, 29.46], [0.48, 9.41, 47.12], [2.11, 8.83, 46.13], [-2.78, 4.73, 45.26], [0.5, 9.42, 44.5], [-4.44, 5.31, 43.58], [-2.67, 5.12, 42.6], [0.6, 9.82, 41.88], [2.1, 8.81, 40.89], [-2.81, 4.71, 39.9], [0.46, 9.39, 39.35], [-4.44, 5.3, 38.35], [-2.81, 4.71, 37.29], [0.46, 9.39, 36.79], [2.1, 8.81, 35.73], [-2.85, 4.72, 34.75], [0.44, 9.42, 34.09], [-4.48, 5.31, 33.14], [-2.74, 5.17, 32.23], [0.53, 9.91, 31.25], [2.1, 8.79, 30.45], [-2.79, 4.85, 29.61], [-3.88, 7.08, 47.12], [-2.25, 6.49, 46.13], [-1.69, 8.24, 45.26], [-3.86, 7.09, 44.5], [2.1, 2.97, 43.58], [-1.58, 8.63, 42.6], [-3.76, 7.48, 41.88], [-2.26, 6.47, 40.89], [-1.72, 8.22, 39.9], [-3.9, 7.05, 39.35], [2.1, 2.96, 38.35], [-1.72, 8.22, 37.29], [-3.9, 7.05, 36.79], [-2.26, 6.47, 35.73], [-1.69, 8.22, 34.72], [-3.9, 7.1, 34.09], [2.25, 2.95, 33.07], [-1.54, 8.21, 32.07], [-3.73, 7.53, 31.32], [-2.13, 6.47, 30.67], [-0.32, 6.8, 29.62], [-0.61, 5.91, 47.12], [1.02, 5.32, 46.13], [1.58, 7.07, 45.26], [-0.59, 5.92, 44.5], [-0.08, 7.65, 43.58], [1.69, 7.46, 42.6], [-0.49, 6.31, 41.88], [1.01, 5.3, 40.89], [1.55, 7.05, 39.9], [-0.63, 5.88, 39.35], [-0.08, 7.64, 38.35], [1.55, 7.05, 37.29], [-0.63, 5.88, 36.79], [1.01, 5.3, 35.73], [1.58, 7.04, 34.73], [-0.64, 5.9, 34.3], [-0.11, 7.57, 33.27], [1.64, 7.41, 32.13], [-0.51, 5.92, 31.87], [1.21, 5.69, 30.77], [2.76, 6.63, 29.97], [-1.7, 2.4, 47.12], [-0.07, 1.81, 46.13], [0.49, 3.56, 45.26], [-1.68, 2.41, 44.5], [-1.17, 4.14, 43.58], [0.6, 3.95, 42.6], [-1.58, 2.8, 41.88], [-0.08, 1.79, 40.89], [0.46, 3.54, 39.9], [-1.72, 2.37, 39.35], [-1.17, 4.13, 38.35], [0.46, 3.54, 37.29], [-1.72, 2.38, 36.79], [-0.08, 1.79, 35.73], [0.39, 3.57, 34.74], [-1.74, 2.41, 34.09], [-1.14, 4.19, 33.17], [0.63, 3.79, 32.14], [-1.54, 3.02, 31.29], [0.24, 2.64, 30.37], [1.48, 4.14, 29.6]], "largest_force_eV_per_A": 0.066}, "notes_on_the_results": {"warnings": ["The joined cell has rearranged, moving an atom of O in HfO₂ by 2.0 Å, and another search could end elsewhere.", "Alone, the slab of HfO₂ has rearranged, moving an atom of O by 1.5 Å, much as in the joined cell. Its bare levels are that slab's, and the work is measured against it.", "In the joined cell, through much of the slab of HfO₂, some distances between neighbours have changed by about 0.4 Å beyond any strain, so it may no longer have the structure that is named."]}, "run_times": ["structure search with the learned potential PET-MAD and D3 (217 atoms): 909 s on 16 vCPUs (AMD EPYC).", "r²SCAN+rVV10 potentials and edges of a bulk crystal in our DFT code, 2 runs (6 to 8 atoms): 4 s each on 16 vCPUs (AMD EPYC).", "HSE06 band edges of a bulk crystal in our DFT code, 2 runs (6 to 8 atoms): 7 to 22 s each on 16 vCPUs (AMD EPYC).", "r²SCAN+rVV10 relaxation of a slab in our DFT code, 5 runs (105 to 217 atoms): 87 to 808 s each on 16 vCPUs (AMD EPYC, Intel Xeon).", "r²SCAN+rVV10 single point of a slab in our DFT code, 2 runs (217 atoms): 348 to 356 s each on 60 vCPUs (Intel Xeon).", "r²SCAN+rVV10 single point of a slab in our DFT code, 3 runs (105 to 112 atoms): 86 to 307 s each on 16 vCPUs (AMD EPYC, Intel Xeon)."]}